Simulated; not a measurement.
{"material": "Cmcm FeAl₆(001) on P-1 In₄Sn₃O₁₂(001)", "family": "metals on semiconductors and insulators", "design": {"substrate": "In4Sn3O12", "film": "FeAl6", "fit": 1}, "method": "One abrupt interface between two stoichiometric slabs in vacuum, at 0 K, with the film strained to the substrate. Indices are on the axes of each space group's standard setting. Each crystal was relaxed beforehand in r²SCAN+rVV10 in VASP. The learned potential PET-MAD ranked its faces and endings, and with D3 chose the arrangement, and but for magnetic metals and some other magnets set the film's thinning and inner displacements and each slab's far face, which DFT holds as they are. r²SCAN+rVV10 in our DFT code (PAW, 480 eV, dipole correction) relaxed up to 6 Å on each side of the interface, and the same atoms of each slab alone, for up to three pairs of endings. The values are those of the pair with the highest work of separation less the cost of its two cuts, which is the potential's less what the bare slabs gain in DFT. Band edges are those of the unstrained bulk crystals in HSE06, plus any spin–orbit shift from r²SCAN in VASP, lined up by the atoms' potentials in each slab's middle, and followed to the interface along any field there.", "check_against_measurements": {"summary": "The barriers were compared with published measurements on 249 pairs, whatever face was measured and with a pair's two barriers related by its measured gap, and were 0.45 eV off for electrons and 0.53 for holes (root mean square), with the largest misses on wide gaps. Their differences between two substrates under one metal beat predicting none, though for electrons only narrowly without the gaps of over 5 eV, but those between two metals on one substrate didn't: they were 0.44 eV off against 0.38, though 70% of those measured at 0.2 eV or more had the right sign. The works were compared with those of 62 pairs, mostly from liquid drops on ceramics or glass and then raised by 28% (the median by which the solid metals' calculated surface energies exceed their liquids' measured surface tensions), and were 0.76 J/m² too high on average, most of all on nitrides, SiC and diamond, and their differences were worse than predicting none (1.04 against 0.54 J/m²). The dipole is unchecked. Where two metals' barriers were calculated to differ by 0.65 eV or more, the measured difference was typically a third of that, so a ranking of metals is the calculation's, and may not hold in real contacts. The 25 electron barriers that were calculated at 0.6 eV or less, with 1.5 eV or more for holes, were 0.5 eV too low on average. About a fifth of the library was added after this comparison: most of its magnets, ordered alloys and semimetals, every crystal of over 24 atoms, and those with Pr, Nd or a noble gas. Eleven electron barriers with those metals, seven of them Cr's, were then 0.77 eV off, or 0.43 without Cr on BN, which was 2.2 eV too low. Three more were stopped unfinished.", "properties": {"electron barrier": {"bar": "missed, with an error in a change of substrate of 0.63 eV, against a bar of 0.40 and 1.31 for predicting no change", "least_change_taken_as_resolved": "0.65 eV"}, "hole barrier": {"bar": "missed, with an error in a change of substrate of 0.80 eV, against a bar of 0.40 and 1.71 for predicting no change", "least_change_taken_as_resolved": "0.8 eV"}}, "failed": {"a barrier's change between two metals on one substrate": "an error of 0.44 eV, against a bar of 0.40 and 0.38 for predicting no change", "work of separation": "an error in a change of 1.04 J/m², against a bar of 0.45 and 0.54 for predicting no change"}}, "known_limit": "Against measurements of liquid metals on crystals with a gap, this method's works of separation did worse than predicting no change. They are those of ideal, clean faces, and can be many times the measured ones, above all on diamond, SiC and nitrides.", "warnings": ["Only those faces of In₄Sn₃O₁₂ that have small cells were tried, so it may have one of lower energy.", "In₄Sn₃O₁₂ is an ordered cell, which stands for a crystal whose mixed atoms are usually disordered.", "Nothing tests how far the two crystals would react in time, or whether this interface could be grown. Other faces, endings or oxygen contents can give very different values."], "caution": "Some of these results are doubtful; see the notes after them.", "substrate": {"formula": "In4Sn3O12", "space_group": "P-1", "lattice_lengths_A": [6.178, 6.266, 12.492], "face": "(001)", "cells_in_the_ending": 1, "outer_planes_before_relaxing": "SnO₂, InO at 0.6 Å, O at 1.4 Å, InO at 1.9 Å", "on_the_relaxed_bare_face": "each element's outermost atom lies at a depth of 0.0 Å for O, 0.5 Å for Sn and 1.0 Å for In", "hse06_gap_eV": 2.78, "r2scan_rvv10_gap_without_spin_orbit_coupling_eV": 1.78, "spin_orbit_coupling_included": true, "bare_ionisation_energy_eV": 8.17, "bare_electron_affinity_eV": 5.39}, "film": {"formula": "FeAl6", "space_group": "Cmcm", "lattice_lengths_A": [7.368, 6.39, 8.665], "face": "(001)", "cells_in_the_ending": 1, "outer_planes_before_relaxing": "Al, FeAl₂ at 1.3 Å, Al at 2.6 Å", "on_the_relaxed_bare_face": "each element's outermost atom lies at a depth of 0.0 Å for Al and 2.0 Å for Fe", "note": "The lattice lengths are the unstrained crystal's, and the bare levels the strained film's.", "bare_work_function_eV": 4.27}, "fit": "5 cells of FeAl₆(001) on 3 of In₄Sn₃O₁₂(001), with [010] along [010], in 114.6 Å² and 333 atoms; the film is strained by −0.6% and −2.1% in the plane and +1.3% along its normal", "values": {"electron_barrier_eV": -0.9, "hole_barrier_eV": 3.68, "work_of_separation_J_per_m2": 3.09, "shortest_distance_across_A": 1.74, "interface_dipole_eV": -0.22}, "standard_errors": {"work_of_separation_J_per_m2": 0.05, "electron_barrier_eV": 0.9, "hole_barrier_eV": 0.9, "interface_dipole_eV": 0.9}, "definitions": {"electron_barrier_eV": "The substrate's conduction edge less the Fermi level.", "hole_barrier_eV": "The Fermi level less the substrate's valence edge.", "work_of_separation_J_per_m2": "The energy to part the interface into two relaxed slabs, with the film still strained.", "shortest_distance_across_A": "The shortest distance between an atom of the substrate and one of the film.", "interface_dipole_eV": "How far joining raises the film's levels against the substrate's, from where a common vacuum level puts them.", "standard_errors": "Rough allowances for tied endings, a field in a slab, charge in r²SCAN's bands or a semimetal's gap on the k-mesh. They aren't statistical, and leave out the method's own error."}, "search": ["the learned potential PET-MAD, with D3's dispersion, relaxed 126 placings of 9 pairs of endings, and has a work of separation of 3.38 J/m² for this one", "In₄Sn₃O₁₂ ends, before relaxing and in one cell of its face, in SnO₂, InO at 0.6 Å, O at 1.4 Å, InO at 1.9 Å", "FeAl₆ ends, before relaxing and in one cell of its face, in Al, FeAl₂ at 1.3 Å, Al at 2.6 Å"], "other_endings": ["in the same DFT with In₄Sn₃O₁₂ ending in InO₂, SnO at 0.7 Å, O at 1.5 Å, InO at 1.9 Å, which ranks 0.04 J/m² behind: electron barrier −0.88 eV, hole barrier 3.66 eV, dipole −0.34 eV and work of separation 3.18 J/m², with a bare ionisation energy of 8.27 eV for In₄Sn₃O₁₂ and Al–O nearest across (its joined cell's furthest atom, of Al, moved 1.35 Å; less sure, for charge in r²SCAN's own bands, a negative barrier, a rearranged joined cell and a rearranged bare slab)", "in the same DFT with In₄Sn₃O₁₂ ending in InO, O at 0.5 Å, SnO at 1.3 Å, InO₂ at 1.9 Å (the cut goes through a plane of InO₂, and leaves it partly filled, with InO), which ranks 0.44 J/m² behind: electron barrier −0.89 eV, hole barrier 3.67 eV, dipole −0.57 eV and work of separation 2.77 J/m², with a bare ionisation energy of 8.51 eV for In₄Sn₃O₁₂ and Al–O nearest across (its joined cell's furthest atom, of Al, moved 2.51 Å; less sure, for charge in r²SCAN's own bands, a negative barrier, a rearranged joined cell, a rearranged bare slab and the start of a reaction or of mixing)", "another pair of endings ties with the first, in this ranking or in the potential's alone, so its values could have come first"], "bonding": "shortest distance across 1.74 Å (Al–O, the film's atom first); contacts within 1.17 times their covalent radii and 0.7 Å of both atoms' shortest: Al–O 10.5 per nm² at 1.74–1.89 Å, Fe–Sn 2.6 per nm² at 2.52–2.71 Å, Fe–In 1.7 per nm² at 2.67–3.17 Å, Al–Sn 1.7 per nm² at 2.94–2.97 Å, Al–In 0.9 per nm² at 3.03 Å", "structure": {"cell_A": [[-1.011, 6.184, 0.0], [-18.533, 0.0, 0.0], [0.0, 0.0, 50.4]], "symbols": "O O Sn O In O In O O Sn O O In O O Sn In O O O O In Sn O O In O O Sn O O In O In O Sn O O O O Sn O In O In O O Sn O O In O O Sn In O O O O In Sn O O In O O Sn O O In O In O Sn O O O O Sn O In O In O O Sn O O In O O Sn In O O O O In Sn O O In O O Sn O O In O In O Sn O O O O Sn O In O In O O Sn O O In O O Sn In O O O O In Sn O O In O O Sn O O In O In O Sn O O O O Sn O In O In O O Sn O O In O O Sn In O O O O In Sn O O In O O Sn O O In O In O Sn O O O O Sn O In O In O O Sn O O In O O Sn In O O O O In Sn O O In O O Sn O O In O In O Sn O O Al Al Al Fe Al Al Al Al Al Al Fe Al Al Al Al Al Al Fe Al Al Al Al Al Al Fe Al Al Al Al Al Al Fe Al Al Al Al Al Al Fe Al Al Al Al Al Al Fe Al Al Al Al Al Al Fe Al Al Al Al Al Al Fe Al Al Al Al Al Al Fe Al Al Al Al Al Al Fe Al Al Al Al Al Al Fe Al Al Al Al Al Al Fe Al Al Al Al Al Al Fe Al Al Al Al Al Al Fe Al Al Al", "substrate_atoms": 228, "positions_from_the_learned_potential_A": [[-9.47, 1.64, 7.02], [-12.13, 0.26, 6.88], [-7.61, 1.06, 7.42], [-7.35, 3.17, 7.62], [-9.42, 3.55, 7.92], [-9.76, 5.56, 8.23], [-10.77, 0.53, 8.46], [-10.95, 2.68, 9.02], [-7.05, 1.22, 9.39], [-12.81, 3.22, 9.55], [-12.56, 5.2, 9.79], [-8.64, 3.62, 10.11], [-8.94, 5.78, 10.37], [-9.72, 0.81, 10.56], [-12.03, 3.02, 11.44], [-9.96, 2.65, 11.43], [-11.96, 5.58, 11.87], [-10.05, 4.69, 12.08], [-6.83, 0.03, 12.08], [-10.7, 1.33, 12.98], [-8.5, 2.85, 12.98], [-6.61, 1.95, 13.16], [-8.59, 4.86, 13.64], [-12.68, 4.61, 13.69], [-7.89, 0.53, 14.45], [-9.73, 1.77, 14.77], [-9.93, 3.97, 14.95], [-12.09, 2.34, 15.2], [-11.86, 4.35, 15.58], [-10.48, 0.14, 16.02], [-7.59, 4.83, 16.09], [-6.86, 0.78, 16.35], [-8.72, 1.98, 16.67], [-8.94, 3.92, 17.44], [-11.11, 4.09, 17.5], [-9.87, 0.66, 17.95], [-11.88, 1.33, 18.05], [-9.05, 6.0, 18.09], [-7.41, 3.95, 19.05], [-9.75, 2.44, 19.09], [-11.76, 3.1, 19.19], [-11.52, 5.86, 19.64], [-7.52, 6.03, 19.7], [-6.73, 1.79, 20.47], [-8.59, 2.99, 20.78], [-8.87, 5.13, 21.05], [-11.14, 3.63, 21.12], [-10.77, 5.61, 21.56], [-9.54, 1.43, 21.94], [-12.71, 5.98, 22.18], [-11.89, 2.0, 22.37], [-7.56, 3.24, 22.69], [-9.96, 5.34, 23.44], [-7.87, 5.09, 23.5], [-8.84, 1.82, 23.98], [-6.95, 0.92, 24.16], [-10.92, 2.44, 24.16], [-8.61, 3.73, 25.07], [-12.57, 5.24, 25.04], [-10.7, 4.35, 25.18], [-11.68, 1.08, 25.61], [-9.64, 0.96, 25.89], [-12.05, 2.87, 26.57], [-7.64, 4.13, 26.85], [-6.85, 0.2, 27.14], [-10.05, 4.73, 27.22], [-8.83, 0.52, 27.72], [-8.45, 2.52, 28.14], [-10.66, 0.92, 28.53], [-10.85, 3.06, 28.29], [-12.86, 4.06, 28.97], [-12.62, 5.99, 30.05], [-8.03, 0.24, 29.65], [-7.88, 3.11, 30.12], [-9.95, 3.75, 30.01], [-12.08, 2.21, 30.87], [-3.29, 1.64, 7.02], [-5.96, 0.26, 6.88], [-1.44, 1.06, 7.42], [-1.18, 3.17, 7.62], [-3.24, 3.55, 7.92], [-3.58, 5.56, 8.23], [-4.59, 0.53, 8.46], [-4.77, 2.68, 9.02], [-0.88, 1.22, 9.39], [-6.63, 3.22, 9.55], [-6.38, 5.2, 9.79], [-2.46, 3.62, 10.11], [-2.76, 5.78, 10.37], [-3.54, 0.81, 10.56], [-5.85, 3.02, 11.44], [-3.78, 2.65, 11.43], [-5.78, 5.58, 11.87], [-3.87, 4.69, 12.08], [-0.65, 0.03, 12.08], [-4.53, 1.33, 12.98], [-2.32, 2.85, 12.98], [-0.43, 1.95, 13.16], [-2.41, 4.86, 13.64], [-6.5, 4.61, 13.69], [-1.71, 0.53, 14.45], [-3.55, 1.77, 14.77], [-3.75, 3.97, 14.95], [-5.91, 2.34, 15.2], [-5.68, 4.35, 15.58], [-4.3, 0.14, 16.02], [-1.42, 4.83, 16.09], [-0.68, 0.78, 16.35], [-2.54, 1.98, 16.67], [-2.76, 3.92, 17.44], [-4.93, 4.09, 17.5], [-3.69, 0.66, 17.95], [-5.7, 1.33, 18.05], [-2.87, 6.0, 18.09], [-1.23, 3.95, 19.05], [-3.57, 2.44, 19.09], [-5.58, 3.1, 19.19], [-5.35, 5.86, 19.64], [-1.34, 6.03, 19.7], [-0.55, 1.79, 20.47], [-2.42, 2.99, 20.78], [-2.69, 5.13, 21.05], [-4.97, 3.63, 21.12], [-4.6, 5.61, 21.56], [-3.36, 1.43, 21.94], [-6.53, 5.98, 22.18], [-5.72, 2.0, 22.37], [-1.38, 3.24, 22.69], [-3.78, 5.34, 23.44], [-1.69, 5.09, 23.5], [-2.66, 1.82, 23.98], [-0.78, 0.92, 24.16], [-4.74, 2.44, 24.16], [-2.43, 3.73, 25.06], [-6.43, 5.27, 25.15], [-4.52, 4.37, 25.2], [-5.49, 1.11, 25.71], [-3.36, 0.86, 25.73], [-5.79, 2.95, 26.59], [-1.44, 4.14, 26.82], [-0.5, 0.31, 27.15], [-3.76, 4.8, 27.23], [-2.55, 0.63, 27.58], [-2.28, 2.61, 28.16], [-4.47, 1.04, 28.03], [-4.66, 3.2, 28.44], [-6.71, 4.37, 28.88], [-5.94, 0.22, 29.22], [-1.91, 0.34, 29.52], [-1.64, 3.3, 30.11], [-3.67, 3.99, 30.12], [-5.78, 2.13, 30.11], [-15.64, 1.64, 7.02], [-18.31, 0.26, 6.88], [-13.79, 1.06, 7.42], [-13.53, 3.17, 7.62], [-15.59, 3.55, 7.92], [-15.94, 5.56, 8.23], [-16.95, 0.53, 8.46], [-17.12, 2.68, 9.02], [-13.23, 1.22, 9.39], [-18.99, 3.22, 9.55], [-18.73, 5.2, 9.79], [-14.81, 3.62, 10.11], [-15.12, 5.78, 10.37], [-15.9, 0.81, 10.56], [-18.21, 3.02, 11.44], [-16.14, 2.65, 11.43], [-18.14, 5.58, 11.87], [-16.22, 4.69, 12.08], [-13.01, 0.03, 12.08], [-16.88, 1.33, 12.98], [-14.67, 2.85, 12.98], [-12.78, 1.95, 13.16], [-14.77, 4.86, 13.64], [-18.86, 4.61, 13.69], [-14.07, 0.53, 14.45], [-15.91, 1.77, 14.77], [-16.11, 3.97, 14.95], [-18.27, 2.34, 15.2], [-18.04, 4.35, 15.58], [-16.66, 0.14, 16.02], [-13.77, 4.83, 16.09], [-13.03, 0.78, 16.35], [-14.89, 1.98, 16.67], [-15.12, 3.92, 17.44], [-17.29, 4.09, 17.5], [-16.05, 0.66, 17.95], [-18.06, 1.33, 18.05], [-15.23, 6.0, 18.09], [-13.59, 3.95, 19.05], [-15.93, 2.44, 19.09], [-17.93, 3.1, 19.19], [-17.7, 5.86, 19.64], [-13.7, 6.03, 19.7], [-12.91, 1.79, 20.47], [-14.77, 2.99, 20.78], [-15.04, 5.13, 21.05], [-17.32, 3.63, 21.12], [-16.95, 5.61, 21.56], [-15.72, 1.43, 21.94], [-18.89, 5.98, 22.18], [-18.07, 2.0, 22.37], [-13.74, 3.24, 22.69], [-16.13, 5.34, 23.44], [-14.05, 5.09, 23.5], [-15.02, 1.82, 23.98], [-13.13, 0.92, 24.16], [-17.1, 2.44, 24.16], [-14.78, 3.72, 25.09], [-18.77, 5.26, 25.13], [-16.85, 4.36, 25.22], [-17.86, 1.14, 25.63], [-15.82, 0.94, 25.9], [-18.03, 2.93, 26.66], [-13.82, 4.18, 26.91], [-12.94, 0.17, 26.94], [-16.08, 4.84, 27.23], [-14.77, 0.63, 27.61], [-14.93, 2.62, 28.16], [-16.22, 0.44, 29.07], [-17.02, 3.54, 28.54], [-19.06, 4.44, 28.75], [-18.3, 0.23, 29.23], [-13.68, 0.54, 29.51], [-14.06, 2.7, 30.13], [-16.18, 4.46, 30.38], [-18.15, 2.21, 29.79], [-16.21, 1.72, 43.52], [-2.39, 0.92, 43.51], [-18.69, 2.1, 42.82], [-19.02, 4.09, 41.27], [-2.15, 5.9, 41.34], [-17.01, 0.18, 41.34], [-18.69, 2.09, 40.11], [-2.36, 0.82, 39.13], [-16.2, 1.63, 39.13], [-18.41, 0.36, 38.25], [-19.08, 4.58, 36.95], [-17.43, 2.77, 36.94], [-1.54, 2.31, 36.94], [-18.33, 0.32, 35.62], [-16.24, 1.78, 34.65], [-2.4, 0.67, 34.82], [-18.81, 2.12, 33.97], [-19.15, 3.95, 32.56], [-2.13, 5.95, 32.69], [-18.03, 6.14, 32.69], [-17.91, 2.05, 31.57], [-1.79, 4.19, 43.52], [-6.5, 3.39, 43.51], [-4.27, 4.57, 42.82], [-3.59, 0.38, 41.27], [-5.25, 2.19, 41.34], [-2.59, 2.65, 41.34], [-4.27, 4.56, 40.11], [-6.47, 3.29, 39.13], [-1.78, 4.1, 39.13], [-3.99, 2.84, 38.25], [-3.65, 0.87, 36.95], [-3.01, 5.25, 36.94], [-5.65, 4.79, 36.94], [-3.96, 2.83, 35.61], [-1.8, 4.16, 34.75], [-6.4, 3.2, 34.65], [-4.25, 4.42, 33.58], [-3.66, 0.31, 32.69], [-5.36, 1.97, 31.87], [-2.67, 2.43, 32.72], [-3.91, 5.64, 30.7], [-4.89, 0.48, 43.52], [-10.61, 5.87, 43.51], [-7.37, 0.86, 42.82], [-7.7, 2.85, 41.27], [-9.36, 4.67, 41.34], [-6.7, 5.13, 41.34], [-7.37, 0.85, 40.11], [-10.58, 5.76, 39.13], [-4.88, 0.39, 39.13], [-8.1, 5.31, 38.25], [-7.76, 3.34, 36.95], [-6.11, 1.54, 36.94], [-8.75, 1.08, 36.94], [-8.07, 5.32, 35.61], [-4.89, 0.37, 34.76], [-10.57, 5.87, 34.84], [-7.22, 0.81, 33.59], [-7.8, 2.78, 32.6], [-9.24, 4.61, 32.96], [-6.59, 4.97, 32.44], [-8.59, 0.4, 31.31], [-9.0, 2.95, 43.52], [-13.71, 2.16, 43.51], [-11.48, 3.34, 42.82], [-11.81, 5.33, 41.27], [-12.46, 0.96, 41.34], [-9.8, 1.42, 41.34], [-11.48, 3.33, 40.11], [-13.68, 2.05, 39.13], [-8.99, 2.86, 39.13], [-11.2, 1.6, 38.25], [-11.87, 5.82, 36.95], [-10.22, 4.01, 36.94], [-12.86, 3.55, 36.94], [-11.17, 1.68, 35.69], [-8.88, 2.82, 34.89], [-13.68, 2.04, 34.74], [-11.52, 3.54, 33.97], [-11.77, 5.53, 32.55], [-12.55, 1.2, 32.37], [-10.0, 1.6, 33.02], [-11.14, 3.67, 31.28], [-13.11, 5.43, 43.52], [-17.82, 4.63, 43.51], [-15.59, 5.81, 42.82], [-14.91, 1.62, 41.27], [-16.57, 3.43, 41.34], [-13.91, 3.89, 41.34], [-15.59, 5.8, 40.11], [-17.8, 4.53, 39.13], [-13.1, 5.34, 39.13], [-15.31, 4.07, 38.25], [-14.97, 2.11, 36.95], [-13.32, 0.3, 36.94], [-16.97, 6.02, 36.94], [-15.25, 4.14, 35.6], [-13.13, 5.6, 34.72], [-17.73, 4.43, 34.72], [-15.57, 5.94, 33.61], [-15.1, 1.77, 32.4], [-16.43, 3.92, 32.12], [-13.87, 3.99, 32.8], [-15.15, 0.07, 30.48]], "relaxed_positions_A": [[-9.47, 1.64, 7.02], [-12.13, 0.26, 6.88], [-7.61, 1.06, 7.42], [-7.35, 3.17, 7.62], [-9.42, 3.55, 7.92], [-9.76, 5.56, 8.23], [-10.77, 0.53, 8.46], [-10.95, 2.68, 9.02], [-7.05, 1.22, 9.39], [-12.81, 3.22, 9.55], [-12.56, 5.2, 9.79], [-8.64, 3.62, 10.11], [-8.94, 5.78, 10.37], [-9.72, 0.81, 10.56], [-12.03, 3.02, 11.44], [-9.96, 2.65, 11.43], [-11.96, 5.58, 11.87], [-10.05, 4.69, 12.08], [-6.83, 0.03, 12.08], [-10.7, 1.33, 12.98], [-8.5, 2.85, 12.98], [-6.61, 1.95, 13.16], [-8.59, 4.86, 13.64], [-12.68, 4.61, 13.69], [-7.89, 0.53, 14.45], [-9.73, 1.77, 14.77], [-9.93, 3.97, 14.95], [-12.09, 2.34, 15.2], [-11.86, 4.35, 15.58], [-10.48, 0.14, 16.02], [-7.59, 4.83, 16.09], [-6.86, 0.78, 16.35], [-8.72, 1.98, 16.67], [-8.94, 3.92, 17.44], [-11.11, 4.09, 17.5], [-9.87, 0.66, 17.95], [-11.88, 1.33, 18.05], [-9.05, 6.0, 18.09], [-7.41, 3.95, 19.05], [-9.75, 2.44, 19.09], [-11.76, 3.1, 19.19], [-11.52, 5.86, 19.64], [-7.52, 6.03, 19.7], [-6.73, 1.79, 20.47], [-8.59, 2.99, 20.78], [-8.87, 5.13, 21.05], [-11.14, 3.63, 21.12], [-10.77, 5.61, 21.56], [-9.54, 1.43, 21.94], [-12.71, 5.98, 22.18], [-11.89, 2.0, 22.37], [-7.56, 3.24, 22.69], [-9.96, 5.34, 23.44], [-7.87, 5.09, 23.5], [-8.84, 1.82, 23.98], [-6.95, 0.92, 24.16], [-10.92, 2.44, 24.16], [-8.59, 3.74, 25.07], [-12.54, 5.24, 25.01], [-10.67, 4.36, 25.22], [-11.65, 1.07, 25.62], [-9.62, 0.95, 25.92], [-12.01, 2.87, 26.57], [-7.62, 4.19, 26.89], [-6.86, 0.18, 26.98], [-10.01, 4.73, 27.25], [-8.7, 0.52, 27.77], [-8.42, 2.54, 28.15], [-10.55, 0.9, 28.59], [-10.79, 3.02, 28.29], [-12.89, 4.08, 28.96], [-12.62, 6.0, 30.05], [-7.81, 0.26, 29.71], [-7.86, 3.13, 30.11], [-9.97, 3.78, 30.0], [-12.09, 2.2, 30.8], [-3.29, 1.64, 7.02], [-5.96, 0.26, 6.88], [-1.44, 1.06, 7.42], [-1.18, 3.17, 7.62], [-3.24, 3.55, 7.92], [-3.58, 5.56, 8.23], [-4.59, 0.53, 8.46], [-4.77, 2.68, 9.02], [-0.88, 1.22, 9.39], [-6.63, 3.22, 9.55], [-6.38, 5.2, 9.79], [-2.46, 3.62, 10.11], [-2.76, 5.78, 10.37], [-3.54, 0.81, 10.56], [-5.85, 3.02, 11.44], [-3.78, 2.65, 11.43], [-5.78, 5.58, 11.87], [-3.87, 4.69, 12.08], [-0.65, 0.03, 12.08], [-4.53, 1.33, 12.98], [-2.32, 2.85, 12.98], [-0.43, 1.95, 13.16], [-2.41, 4.86, 13.64], [-6.5, 4.61, 13.69], [-1.71, 0.53, 14.45], [-3.55, 1.77, 14.77], [-3.75, 3.97, 14.95], [-5.91, 2.34, 15.2], [-5.68, 4.35, 15.58], [-4.3, 0.14, 16.02], [-1.42, 4.83, 16.09], [-0.68, 0.78, 16.35], [-2.54, 1.98, 16.67], [-2.76, 3.92, 17.44], [-4.93, 4.09, 17.5], [-3.69, 0.66, 17.95], [-5.7, 1.33, 18.05], [-2.87, 6.0, 18.09], [-1.23, 3.95, 19.05], [-3.57, 2.44, 19.09], [-5.58, 3.1, 19.19], [-5.35, 5.86, 19.64], [-1.34, 6.03, 19.7], [-0.55, 1.79, 20.47], [-2.42, 2.99, 20.78], [-2.69, 5.13, 21.05], [-4.97, 3.63, 21.12], [-4.6, 5.61, 21.56], [-3.36, 1.43, 21.94], [-6.53, 5.98, 22.18], [-5.72, 2.0, 22.37], [-1.38, 3.24, 22.69], [-3.78, 5.34, 23.44], [-1.69, 5.09, 23.5], [-2.66, 1.82, 23.98], [-0.78, 0.92, 24.16], [-4.74, 2.44, 24.16], [-2.42, 3.73, 25.05], [-6.39, 5.27, 25.07], [-4.52, 4.35, 25.23], [-5.52, 1.1, 25.71], [-3.4, 0.91, 25.79], [-5.78, 2.95, 26.59], [-1.46, 4.11, 26.83], [-0.52, 0.29, 27.11], [-3.76, 4.78, 27.25], [-2.6, 0.61, 27.63], [-2.26, 2.58, 28.16], [-4.49, 0.99, 28.22], [-4.73, 3.17, 28.48], [-6.72, 4.42, 28.88], [-5.53, 0.15, 29.86], [-1.83, 0.36, 29.54], [-1.63, 3.25, 30.11], [-3.6, 4.0, 30.04], [-5.8, 2.28, 30.22], [-15.64, 1.64, 7.02], [-18.31, 0.26, 6.88], [-13.79, 1.06, 7.42], [-13.53, 3.17, 7.62], [-15.59, 3.55, 7.92], [-15.94, 5.56, 8.23], [-16.95, 0.53, 8.46], [-17.12, 2.68, 9.02], [-13.23, 1.22, 9.39], [-18.99, 3.22, 9.55], [-18.73, 5.2, 9.79], [-14.81, 3.62, 10.11], [-15.12, 5.78, 10.37], [-15.9, 0.81, 10.56], [-18.21, 3.02, 11.44], [-16.14, 2.65, 11.43], [-18.14, 5.58, 11.87], [-16.22, 4.69, 12.08], [-13.01, 0.03, 12.08], [-16.88, 1.33, 12.98], [-14.67, 2.85, 12.98], [-12.78, 1.95, 13.16], [-14.77, 4.86, 13.64], [-18.86, 4.61, 13.69], [-14.07, 0.53, 14.45], [-15.91, 1.77, 14.77], [-16.11, 3.97, 14.95], [-18.27, 2.34, 15.2], [-18.04, 4.35, 15.58], [-16.66, 0.14, 16.02], [-13.77, 4.83, 16.09], [-13.03, 0.78, 16.35], [-14.89, 1.98, 16.67], [-15.12, 3.92, 17.44], [-17.29, 4.09, 17.5], [-16.05, 0.66, 17.95], [-18.06, 1.33, 18.05], [-15.23, 6.0, 18.09], [-13.59, 3.95, 19.05], [-15.93, 2.44, 19.09], [-17.93, 3.1, 19.19], [-17.7, 5.86, 19.64], [-13.7, 6.03, 19.7], [-12.91, 1.79, 20.47], [-14.77, 2.99, 20.78], [-15.04, 5.13, 21.05], [-17.32, 3.63, 21.12], [-16.95, 5.61, 21.56], [-15.72, 1.43, 21.94], [-18.89, 5.98, 22.18], [-18.07, 2.0, 22.37], [-13.74, 3.24, 22.69], [-16.13, 5.34, 23.44], [-14.05, 5.09, 23.5], [-15.02, 1.82, 23.98], [-13.13, 0.92, 24.16], [-17.1, 2.44, 24.16], [-14.77, 3.72, 25.09], [-18.76, 5.25, 25.1], [-16.85, 4.35, 25.24], [-17.86, 1.13, 25.63], [-15.81, 0.93, 25.9], [-18.03, 2.92, 26.67], [-13.8, 4.16, 26.92], [-12.9, 0.17, 26.93], [-16.07, 4.83, 27.22], [-14.75, 0.62, 27.6], [-14.93, 2.61, 28.15], [-16.2, 0.42, 29.04], [-17.01, 3.54, 28.56], [-19.05, 4.43, 28.76], [-18.27, 0.24, 29.13], [-13.68, 0.54, 29.48], [-14.04, 2.71, 30.11], [-16.17, 4.49, 30.37], [-18.12, 2.18, 29.82], [-16.33, 1.73, 43.52], [-2.51, 0.93, 43.51], [-18.81, 2.11, 42.82], [-19.14, 4.1, 41.27], [-2.27, 5.91, 41.35], [-17.13, 0.19, 41.34], [-18.81, 2.1, 40.11], [-2.48, 0.83, 39.13], [-16.32, 1.64, 39.13], [-18.53, 0.37, 38.25], [-19.2, 4.59, 36.95], [-17.55, 2.78, 36.94], [-1.65, 2.32, 36.94], [-18.45, 0.33, 35.62], [-16.34, 1.77, 34.65], [-2.5, 0.71, 34.79], [-18.91, 2.1, 33.91], [-19.2, 3.96, 32.54], [-2.18, 5.92, 32.73], [-18.09, 6.12, 32.67], [-17.82, 2.07, 31.59], [-1.91, 4.2, 43.52], [-6.62, 3.4, 43.51], [-4.39, 4.58, 42.82], [-3.7, 0.39, 41.27], [-5.37, 2.2, 41.35], [-2.71, 2.66, 41.34], [-4.39, 4.57, 40.11], [-6.59, 3.3, 39.13], [-1.9, 4.11, 39.13], [-4.1, 2.85, 38.25], [-3.77, 0.88, 36.95], [-3.13, 5.26, 36.94], [-5.76, 4.8, 36.94], [-4.08, 2.86, 35.61], [-1.91, 4.12, 34.73], [-6.51, 3.23, 34.7], [-4.35, 4.44, 33.54], [-3.85, 0.31, 32.54], [-5.45, 2.23, 32.01], [-2.8, 2.45, 32.68], [-3.79, 5.61, 30.7], [-5.01, 0.49, 43.52], [-10.73, 5.88, 43.51], [-7.49, 0.87, 42.82], [-7.81, 2.86, 41.27], [-9.48, 4.68, 41.35], [-6.82, 5.14, 41.34], [-7.49, 0.86, 40.11], [-10.7, 5.77, 39.13], [-5.0, 0.4, 39.13], [-8.22, 5.32, 38.25], [-7.88, 3.35, 36.95], [-6.23, 1.55, 36.94], [-8.86, 1.09, 36.94], [-8.17, 5.34, 35.6], [-4.99, 0.38, 34.73], [-10.67, 5.88, 34.84], [-7.27, 0.84, 33.58], [-7.92, 2.8, 32.61], [-9.35, 4.64, 32.98], [-6.75, 4.93, 32.54], [-8.6, 0.43, 31.27], [-9.12, 2.96, 43.52], [-13.83, 2.17, 43.51], [-11.6, 3.35, 42.82], [-11.93, 5.34, 41.27], [-12.58, 0.97, 41.35], [-9.92, 1.43, 41.34], [-11.6, 3.34, 40.11], [-13.8, 2.06, 39.13], [-9.11, 2.87, 39.13], [-11.32, 1.61, 38.25], [-11.99, 5.83, 36.95], [-10.34, 4.02, 36.94], [-12.98, 3.56, 36.94], [-11.29, 1.68, 35.68], [-9.0, 2.83, 34.89], [-13.77, 2.08, 34.73], [-11.6, 3.51, 33.94], [-11.83, 5.51, 32.55], [-12.56, 1.24, 32.37], [-10.05, 1.58, 32.98], [-11.14, 3.65, 31.28], [-13.23, 5.44, 43.52], [-17.94, 4.64, 43.51], [-15.71, 5.82, 42.82], [-15.03, 1.63, 41.27], [-16.69, 3.44, 41.35], [-14.03, 3.9, 41.34], [-15.71, 5.81, 40.11], [-17.91, 4.54, 39.13], [-13.22, 5.35, 39.13], [-15.43, 4.08, 38.25], [-15.09, 2.12, 36.95], [-13.44, 0.31, 36.94], [-17.09, 6.03, 36.94], [-15.37, 4.15, 35.59], [-13.22, 5.57, 34.73], [-17.83, 4.45, 34.71], [-15.6, 5.97, 33.57], [-15.14, 1.8, 32.36], [-16.44, 3.98, 32.11], [-13.91, 4.01, 32.77], [-15.15, 0.1, 30.48]], "largest_force_eV_per_A": 0.023}, "notes_on_the_results": {"warnings": ["The Fermi level has reached r²SCAN's own conduction band, whose carriers hold it back, so the barriers are less sure. The edges are read just behind the relaxed atoms.", "A negative barrier's size isn't reliable, since the edges were corrected after the charge had settled, and the k-mesh misses the band's extremum. It means that there is little or no barrier, and that the other is about the gap.", "The joined cell has rearranged, moving an atom of O in In₄Sn₃O₁₂ by 1.3 Å and an atom of Al in FeAl₆ by 1.3 Å, and another search could end elsewhere.", "The crystals have begun to react or mix, and the values include that. These atoms have lost at least half of their shortest bonds to their own crystal, and are bonded to the other: 1 O of In₄Sn₃O₁₂ (from Sn to Al).", "Alone, the slab of FeAl₆ has rearranged, moving an atom of Al by 2.6 Å. Its bare levels are that slab's, and the work is measured against it."]}, "run_times": ["structure search with the learned potential PET-MAD and D3 (333 atoms): 4,290 s on 16 vCPUs (AMD EPYC).", "r²SCAN+rVV10 potentials and edges of a bulk crystal in our DFT code (38 atoms): 14 s on 16 vCPUs (AMD EPYC).", "HSE06 band edges of a bulk crystal in our DFT code (38 atoms): 17 s on 60 vCPUs (AMD EPYC).", "r²SCAN+rVV10 relaxation of a slab in our DFT code, 3 runs (333 atoms): 1,669 to 2,882 s each on 60 vCPUs (AMD EPYC, Intel Xeon).", "r²SCAN+rVV10 single point of a slab in our DFT code, 6 runs (228 to 333 atoms): 157 to 970 s each on 60 vCPUs (AMD EPYC, Intel Xeon).", "r²SCAN+rVV10 relaxation of a slab in our DFT code, 4 runs (105 to 228 atoms): 161 to 653 s each on 16 vCPUs (AMD EPYC).", "r²SCAN+rVV10 single point of a slab in our DFT code (105 atoms): 167 s on 16 vCPUs (Intel Xeon)."]}